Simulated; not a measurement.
{"series": "Ta clusters on bare monoclinic HfO₂(-111)", "what_changes": "the number of atoms", "about": "These values are gathered from the members' own records, and the series may have further members that aren't given here. A pair of members is compared in the methods that have both. The methods disagree on it if two put it in opposite orders, each by more than any stated margin, and it's otherwise too close to tell if one is within that margin. Signs are counted likewise. A percentage is null where the mean size is within the margin. Agreement between methods doesn't show that they're right.", "quantities": [{"quantity": "heaped less flat, for the whole cluster (positive if flat is lower), in eV", "methods_and_checks": ["Slab DFT in our DFT code, on the lowest flat and heaped clusters that a search with learned potentials and DFT found. Each semilocal method relaxed those, and any hybrid's or VASP's values are single points. A positive binding is a gain. One that breaks or much stretches a bond of the slab counts as reacted, and is used only where no other was found, or where most clusters react. A cluster is heaped if an atom sits on top of others, or stands over 1.2 Å above one and clearly further from the slab, so an upright one counts. Any other is called flat, and can be tilted, puckered or even three-dimensional. Either may be a saddle. This method missed our own marks against measurements. In r²SCAN+rVV10, dimers' binding on metals had a median error of 47% (0.09 eV; always guessing the measured median gives 34%), too strong in 6 of 14, with the right sign in 10 of 11 changes over 0.1 eV. Lone atoms' binding, nearly all on metals, had a median error of 26% (0.53 eV; always guessing the measured median gives 15%), too strong in 21 of 26, with the right sign in 48 of 62 changes over 0.1 eV. Whether the flat cluster of six is the lower gave the observed wetting in 50 of 59 pairs, and wrongly said 'wets' in 9 and 'does not wet' in 0, while guessing that metals alone are wetted gets 50. No nitride, silica or passivated face was among these. The search can miss a form's lowest cluster, and the slab, its mesh or a sheet's cell can be too small. A search of twice the effort from another seed, on 25 random pairs whose surface mostly stays intact, ended over 0.1 eV lower for 8 of 129 structures and as much higher for 1 (by at most 1.2 eV, or 11% of that one's binding against free atoms). It found 6 forms that the first hadn't, and missed 3. With a denser mesh (and a metal one layer thicker) or a wider sheet, the binding per atom of 12 clusters of four against free atoms moved by at most 0.09 eV (2%). Heaped less flat moved by at most 0.11 eV (10% of its mean size), but for one case whose new search missed the lowest heap, by 2.0 eV."], "members": [{"member": "2 atoms", "note": "A reacted structure lies 0.4 eV lower in r²SCAN+rVV10. Its own record lists doubts.", "r²SCAN+rVV10": 2.79, "HSE06+D3(BJ)": 2.77}, {"member": "3 atoms", "note": "Its own record lists doubts.", "r²SCAN+rVV10": 2.34, "PBEsol": 2.47, "rev-vdW-DF2": 2.25}, {"member": "4 atoms", "note": "Its own record lists doubts.", "r²SCAN+rVV10": 0.38, "PBEsol": 0.32, "rev-vdW-DF2": 0.14, "HSE06+D3(BJ)": 0.37}, {"member": "5 atoms", "note": "Its own record lists doubts.", "r²SCAN+rVV10": -1.08, "PBEsol": -1.07, "rev-vdW-DF2": -1.12}, {"member": "6 atoms", "note": "Its flat form's atoms differ in height by 0.9 Å, so that form isn't a level layer. Its own record lists doubts.", "r²SCAN+rVV10": -1.37, "PBEsol": -1.58, "rev-vdW-DF2": -1.22, "HSE06+D3(BJ)": -1.49}], "agreement": {"margin": 0.05, "all methods": {"on_each_member's_sign": {"agree": 5, "disagree": 0}, "on_each_pair's_order": {"agree": 8, "disagree": 0}}, "PBEsol against r²SCAN+rVV10": {"on_each_member's_sign": {"agree": 4, "disagree": 0}, "on_each_pair's_order": {"agree": 6, "disagree": 0}, "mean_difference": -0.0325, "mean_absolute_difference_as_percent_of_the_mean_size": 7.9, "mean_absolute_difference_in_changes_between_members_as_percent_of_their_mean_size": 8.7}, "rev-vdW-DF2 against r²SCAN+rVV10": {"on_each_member's_sign": {"agree": 4, "disagree": 0}, "on_each_pair's_order": {"agree": 6, "disagree": 0}, "mean_difference": -0.055, "mean_absolute_difference_as_percent_of_the_mean_size": 10.1, "mean_absolute_difference_in_changes_between_members_as_percent_of_their_mean_size": 9.7}, "HSE06+D3(BJ) against r²SCAN+rVV10": {"on_each_member's_sign": {"agree": 3, "disagree": 0}, "on_each_pair's_order": {"agree": 3, "disagree": 0}, "mean_difference": -0.05, "mean_absolute_difference_as_percent_of_the_mean_size": 3.3, "mean_absolute_difference_in_changes_between_members_as_percent_of_their_mean_size": 2.6}}}, {"quantity": "binding of the last atom, against a lone adatom, in eV", "methods_and_checks": ["Slab DFT in our DFT code, on the lowest flat and heaped clusters that a search with learned potentials and DFT found. Each semilocal method relaxed those, and any hybrid's or VASP's values are single points. A positive binding is a gain. One that breaks or much stretches a bond of the slab counts as reacted, and is used only where no other was found, or where most clusters react. A cluster is heaped if an atom sits on top of others, or stands over 1.2 Å above one and clearly further from the slab, so an upright one counts. Any other is called flat, and can be tilted, puckered or even three-dimensional. Either may be a saddle. This method missed our own marks against measurements. In r²SCAN+rVV10, dimers' binding on metals had a median error of 47% (0.09 eV; always guessing the measured median gives 34%), too strong in 6 of 14, with the right sign in 10 of 11 changes over 0.1 eV. Lone atoms' binding, nearly all on metals, had a median error of 26% (0.53 eV; always guessing the measured median gives 15%), too strong in 21 of 26, with the right sign in 48 of 62 changes over 0.1 eV. Whether the flat cluster of six is the lower gave the observed wetting in 50 of 59 pairs, and wrongly said 'wets' in 9 and 'does not wet' in 0, while guessing that metals alone are wetted gets 50. No nitride, silica or passivated face was among these. The search can miss a form's lowest cluster, and the slab, its mesh or a sheet's cell can be too small. A search of twice the effort from another seed, on 25 random pairs whose surface mostly stays intact, ended over 0.1 eV lower for 8 of 129 structures and as much higher for 1 (by at most 1.2 eV, or 11% of that one's binding against free atoms). It found 6 forms that the first hadn't, and missed 3. With a denser mesh (and a metal one layer thicker) or a wider sheet, the binding per atom of 12 clusters of four against free atoms moved by at most 0.09 eV (2%). Heaped less flat moved by at most 0.11 eV (10% of its mean size), but for one case whose new search missed the lowest heap, by 2.0 eV."], "members": [{"member": "2 atoms", "note": "A reacted structure lies 0.4 eV lower in r²SCAN+rVV10. Its own record lists doubts.", "r²SCAN+rVV10": 2.52, "PBEsol": 2.7, "rev-vdW-DF2": 2.57, "HSE06+D3(BJ)": 2.55}, {"member": "3 atoms", "note": "Its own record lists doubts.", "r²SCAN+rVV10": 3.46, "PBEsol": 3.96, "rev-vdW-DF2": 3.72}, {"member": "4 atoms", "note": "Its own record lists doubts.", "r²SCAN+rVV10": 2.79, "PBEsol": 2.97, "rev-vdW-DF2": 2.79}, {"member": "5 atoms", "note": "Its own record lists doubts.", "r²SCAN+rVV10": 3.36, "PBEsol": 3.65, "rev-vdW-DF2": 3.66}, {"member": "6 atoms", "note": "Its flat form's atoms differ in height by 0.9 Å, so that form isn't a level layer. Its own record lists doubts.", "r²SCAN+rVV10": 2.82, "PBEsol": 3.17, "rev-vdW-DF2": 2.67}], "agreement": {"margin": 0.05, "all methods": {"on_each_member's_sign": {"agree": 5, "disagree": 0}, "on_each_pair's_order": {"agree": 9, "disagree": 1}}, "PBEsol against r²SCAN+rVV10": {"on_each_member's_sign": {"agree": 5, "disagree": 0}, "on_each_pair's_order": {"agree": 9, "disagree": 0, "too_close_to_tell": 1}, "mean_difference": 0.3, "mean_absolute_difference_as_percent_of_the_mean_size": 10.0, "mean_absolute_difference_in_changes_between_members_as_percent_of_their_mean_size": 33.1}, "rev-vdW-DF2 against r²SCAN+rVV10": {"on_each_member's_sign": {"agree": 5, "disagree": 0}, "on_each_pair's_order": {"agree": 9, "disagree": 0, "too_close_to_tell": 1}, "mean_difference": 0.092, "mean_absolute_difference_as_percent_of_the_mean_size": 5.1, "mean_absolute_difference_in_changes_between_members_as_percent_of_their_mean_size": 47.3}}}, {"quantity": "energy per atom over the bulk metal, in eV", "methods_and_checks": ["Slab DFT in our DFT code, on the lowest flat and heaped clusters that a search with learned potentials and DFT found. Each semilocal method relaxed those, and any hybrid's or VASP's values are single points. A positive binding is a gain. One that breaks or much stretches a bond of the slab counts as reacted, and is used only where no other was found, or where most clusters react. A cluster is heaped if an atom sits on top of others, or stands over 1.2 Å above one and clearly further from the slab, so an upright one counts. Any other is called flat, and can be tilted, puckered or even three-dimensional. Either may be a saddle. This method missed our own marks against measurements. In r²SCAN+rVV10, dimers' binding on metals had a median error of 47% (0.09 eV; always guessing the measured median gives 34%), too strong in 6 of 14, with the right sign in 10 of 11 changes over 0.1 eV. Lone atoms' binding, nearly all on metals, had a median error of 26% (0.53 eV; always guessing the measured median gives 15%), too strong in 21 of 26, with the right sign in 48 of 62 changes over 0.1 eV. Whether the flat cluster of six is the lower gave the observed wetting in 50 of 59 pairs, and wrongly said 'wets' in 9 and 'does not wet' in 0, while guessing that metals alone are wetted gets 50. No nitride, silica or passivated face was among these. The search can miss a form's lowest cluster, and the slab, its mesh or a sheet's cell can be too small. A search of twice the effort from another seed, on 25 random pairs whose surface mostly stays intact, ended over 0.1 eV lower for 8 of 129 structures and as much higher for 1 (by at most 1.2 eV, or 11% of that one's binding against free atoms). It found 6 forms that the first hadn't, and missed 3. With a denser mesh (and a metal one layer thicker) or a wider sheet, the binding per atom of 12 clusters of four against free atoms moved by at most 0.09 eV (2%). Heaped less flat moved by at most 0.11 eV (10% of its mean size), but for one case whose new search missed the lowest heap, by 2.0 eV."], "members": [{"member": "2 atoms", "note": "A reacted structure lies 0.4 eV lower in r²SCAN+rVV10. Its own record lists doubts.", "r²SCAN+rVV10": 3.48, "PBEsol": 3.6, "rev-vdW-DF2": 3.44}, {"member": "3 atoms", "note": "Its own record lists doubts.", "r²SCAN+rVV10": 2.74, "PBEsol": 2.74, "rev-vdW-DF2": 2.63}, {"member": "4 atoms", "note": "Its own record lists doubts.", "r²SCAN+rVV10": 2.54, "PBEsol": 2.55, "rev-vdW-DF2": 2.46}, {"member": "5 atoms", "note": "Its own record lists doubts.", "r²SCAN+rVV10": 2.31, "PBEsol": 2.3, "rev-vdW-DF2": 2.18}, {"member": "6 atoms", "note": "Its flat form's atoms differ in height by 0.9 Å, so that form isn't a level layer. Its own record lists doubts.", "r²SCAN+rVV10": 2.24, "PBEsol": 2.21, "rev-vdW-DF2": 2.16}], "agreement": {"margin": 0.04, "all methods": {"on_each_member's_sign": {"agree": 5, "disagree": 0}, "on_each_pair's_order": {"agree": 9, "disagree": 0, "too_close_to_tell": 1}}, "PBEsol against r²SCAN+rVV10": {"on_each_member's_sign": {"agree": 5, "disagree": 0}, "on_each_pair's_order": {"agree": 10, "disagree": 0}, "mean_difference": 0.018, "mean_absolute_difference_as_percent_of_the_mean_size": 1.3, "mean_absolute_difference_in_changes_between_members_as_percent_of_their_mean_size": 11.0}, "rev-vdW-DF2 against r²SCAN+rVV10": {"on_each_member's_sign": {"agree": 5, "disagree": 0}, "on_each_pair's_order": {"agree": 9, "disagree": 0, "too_close_to_tell": 1}, "mean_difference": -0.088, "mean_absolute_difference_as_percent_of_the_mean_size": 3.3, "mean_absolute_difference_in_changes_between_members_as_percent_of_their_mean_size": 7.2}}}]}